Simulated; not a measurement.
{"property": "nucleation of a metal on a surface: a small cluster, flat against heaped", "metal": "Rh", "atoms": 5, "substrate": "bare GaN(10-10)", "series": ["Rh clusters on bare GaN(10-10), by the number of atoms", "Clusters of 5 atoms on bare GaN(10-10), by the metal", "Clusters of 5 Rh atoms, by the substrate"], "slab": "The slab was cut from the bulk crystal, with 4 bilayers and a bare, relaxed back. The lowest 2 are held. Its cell has 96 atoms.", "method": "Plane-wave PAW DFT, with a dipole correction, a 2×2 k-mesh and 0.03 eV of Gaussian smearing, from which the energies are extrapolated to none. r²SCAN+rVV10 (cutoff 510 eV) chose the structures. PBEsol (510 eV) and rev-vdW-DF2 (510 eV) relaxed those again wherever they give a value, with no wider search. All are on r²SCAN+rVV10's lattice. In the DFT code each final energy had a search for lower electronic states with collinear spins, which doesn't try every magnetic order. There is no spin–orbit, zero-point or thermal term, and no vibrations were calculated. The free atom is in each method's lowest state, which needn't be the real atom's.", "search": "The learned potentials PET-MAD-S v1.6.0 and PET-OMat-S v1.0.0 (with D3) and a third one relaxed 490 random, grown and altered starts, and any that split or came within 4.3 Å of its periodic image was dropped. r²SCAN+rVV10 at 450 eV on a 1×1 k-mesh shifted off Γ began to relax 21 of their low structures, and went on with 5, of which 3 had the full settings. A potential also chose some of the relaxations' steps, but every structure here ends on DFT's own forces (at most 0.06 eV/Å, or 0.08 in the other relaxed methods).", "definitions": "A cluster is heaped if an atom sits on top of others, or stands over 1.2 Å above one and clearly further from the slab, so an upright one counts. Any other is called flat, and can be tilted, puckered or even three-dimensional. Either may be a saddle. One under which a bond of the slab has parted counts apart, as reacted. Reactions, alloying and defects weren't searched for. But for their difference, the energies are of the lower of flat and heaped, and a positive binding is a gain.", "known_errors": "This method missed our own marks against measurements. In r²SCAN+rVV10, dimers' binding on metals had a median error of 47% (0.09 eV; always guessing the measured median gives 34%), too strong in 6 of 14, with the right sign in 10 of 11 changes over 0.1 eV. Lone atoms' binding, nearly all on metals, had a median error of 26% (0.53 eV; always guessing the measured median gives 15%), too strong in 21 of 26, with the right sign in 48 of 62 changes over 0.1 eV. Whether the flat cluster of six is the lower gave the observed wetting in 50 of 59 pairs, and wrongly said 'wets' in 9 and 'does not wet' in 0, while guessing that metals alone are wetted gets 50. No nitride, silica or passivated face was among these. A search of twice the effort from another seed, on 25 random pairs of this sort, ended over 0.1 eV lower for 8 of 129 structures and as much higher for 1 (by at most 1.2 eV, or 11% of that one's binding against free atoms). It found 6 forms that the first hadn't, and missed 3. With a denser mesh (and a metal one layer thicker) or a wider sheet, the binding per atom of 12 clusters of four against free atoms moved by at most 0.09 eV (2%). Heaped less flat moved by at most 0.11 eV (10% of its mean size), but for one case whose new search missed the lowest heap, by 2.0 eV.", "doubts": ["Some of these results are doubtful; see the notes after them."], "energies_eV": {"heaped less flat, for the whole cluster (positive if flat is lower)": {"r²SCAN+rVV10": 0.21, "PBEsol": 0.04, "rev-vdW-DF2": 0.36}, "binding per atom, against lone adatoms": {"r²SCAN+rVV10": 1.07, "PBEsol": 1.15, "rev-vdW-DF2": 1.13}, "binding of the last atom, against a lone adatom": {"r²SCAN+rVV10": 1.84, "PBEsol": 1.69, "rev-vdW-DF2": 1.68}, "energy per atom over the bulk metal": {"r²SCAN+rVV10": 1.57, "PBEsol": 1.77, "rev-vdW-DF2": 1.56}, "binding per atom, against free atoms": {"r²SCAN+rVV10": 4.21, "PBEsol": 4.91, "rev-vdW-DF2": 4.56}, "binding against two clusters, of 3 and 2 atoms": {"r²SCAN+rVV10": 1.62, "PBEsol": 1.49, "rev-vdW-DF2": 1.26}}, "agreement_on_the_sign": {"heaped less flat, for the whole cluster (positive if flat is lower)": "too close to tell, as a value is within 0.05 eV of zero", "binding per atom, against lone adatoms": "all 3 methods agree"}, "structures_in_r²SCAN+rVV10": {"surface_cell_ang": [[10.85, 0.0], [-4.94, 9.09]], "flat": {"shape": "planar", "raised_atoms": 0, "distances_between_neighbours_ang": [2.33, 2.44, 2.58, 2.58, 3.18, 3.18], "each_atom's_nearest_in_the_slab_ang": ["Ga 2.51, Ga 2.51", "N 1.96", "N 1.96", "N 2.02", "N 2.02"], "heights_over_the_clean_slab's_highest_atom_but_H_ang": [2.16, 1.58, 1.58, 1.67, 1.68], "largest_move_of_a_slab_atom_but_H_ang": 0.48, "bader_charge_e": 0.12, "atoms'_Hirshfeld_moments_muB": [0.8, 0.0, 0.0, 1.0, 1.0], "moment_of_the_cell_muB": 3.0, "highest_filled_and_lowest_empty_level_on_the_mesh_from_the_vacuum_eV": [-4.61, -4.3], "binding_within_the_cluster_lifted_off_and_frozen_eV": 9.21, "binding_of_that_frozen_cluster_to_the_slab_eV": 11.86, "distance_to_its_periodic_image_ang": 5.2, "atoms_from_its_middle_ang": ["Rh 0.12 -0.22 0.43", "Rh -2.33 1.73 -0.15", "Rh -0.18 2.89 -0.15", "Rh 0.17 -2.75 -0.06", "Rh 2.22 -1.64 -0.06"], "nearest_slab_atoms_ang": ["N 0.61 2.15 -1.79", "N -2.13 0.66 -1.79", "N 0.39 -3.97 -1.65", "N 3.12 -2.49 -1.65", "Ga 1.46 0.37 -1.61", "Ga -1.10 -1.03 -1.61", "Ga -3.58 3.38 -1.60", "Ga -0.88 4.84 -1.60", "Ga -1.07 1.97 -2.73", "Ga 1.43 -2.63 -2.66", "Ga -3.90 0.42 -2.57", "Ga 1.77 3.50 -2.57", "Ga -1.37 -4.12 -2.52", "Ga 4.20 -1.09 -2.52", "N -2.00 3.68 -2.72", "N 0.50 -0.92 -2.75"]}, "heaped": {"shape": "three-dimensional", "raised_atoms": 1, "distances_between_neighbours_ang": [2.42, 2.47, 2.47, 2.52, 2.52, 2.53, 2.67, 2.67], "each_atom's_nearest_in_the_slab_ang": ["N 2.21, Ga 2.38", "N 2.20, Ga 2.49", "N 2.22, Ga 2.38", "N 2.19, Ga 2.49", "Ga 4.02"], "heights_over_the_clean_slab's_highest_atom_but_H_ang": [2.04, 1.71, 2.04, 1.71, 3.58], "largest_move_of_a_slab_atom_but_H_ang": 0.28, "bader_charge_e": 0.14, "atoms'_Hirshfeld_moments_muB": [1.2, 0.7, 1.2, 0.7, 1.0], "moment_of_the_cell_muB": 5.0, "highest_filled_and_lowest_empty_level_on_the_mesh_from_the_vacuum_eV": [-4.31, -3.75], "binding_within_the_cluster_lifted_off_and_frozen_eV": 12.42, "binding_of_that_frozen_cluster_to_the_slab_eV": 8.44, "distance_to_its_periodic_image_ang": 7.5, "atoms_from_its_middle_ang": ["Rh 0.47 1.79 -0.18", "Rh -0.45 -1.72 -0.50", "Rh -1.76 0.58 -0.17", "Rh 1.68 -0.56 -0.51", "Rh 0.05 -0.09 1.36"], "nearest_slab_atoms_ang": ["N 2.69 -1.63 -2.14", "N -0.12 -3.15 -2.14", "N 0.27 2.79 -2.15", "N -2.51 1.28 -2.14", "Ga 1.19 1.06 -2.32", "Ga -1.56 -0.42 -2.32", "Ga 0.99 -1.85 -3.08", "N 0.09 -0.19 -3.30", "Ga 3.84 -0.35 -3.04", "Ga -1.82 -3.43 -3.03"]}}, "lone_adatom": {"binding_against_the_free_atom_eV": {"r²SCAN+rVV10": 3.14, "PBEsol": 3.76, "rev-vdW-DF2": 3.42}, "in_r²SCAN+rVV10": {"each_atom's_nearest_in_the_slab_ang": ["N 2.23, N 2.23, Ga 2.53, Ga 2.54"], "heights_over_the_clean_slab's_highest_atom_but_H_ang": [1.49], "largest_move_of_a_slab_atom_but_H_ang": 0.2, "bader_charge_e": 0.1, "atoms'_Hirshfeld_moments_muB": [1.0], "moment_of_the_cell_muB": 1.0, "highest_filled_and_lowest_empty_level_on_the_mesh_from_the_vacuum_eV": [-4.86, -3.8]}}, "free_atom's_unpaired_electrons": {"r²SCAN+rVV10": 3.0, "PBEsol": 3.0, "rev-vdW-DF2": 3.0, "HSE06+D3(BJ)": 3.0}, "bulk_metal_cohesive_energy_eV": {"r²SCAN+rVV10": 5.79, "PBEsol": 6.67, "rev-vdW-DF2": 6.11}, "clean_slab_in_r²SCAN+rVV10": {"band_edges_from_the_vacuum_on_a_2x2_mesh_through_Gamma_eV": [-5.87, -3.91]}, "other_runs": "Those of the lone adatom, the clean slab and the other references are in this pair's record of two atoms, and each smaller cluster's in its own.", "notes_on_the_results": {"doubts": ["With 4 and 5 Rh a learned potential gave a lower structure that came too near its periodic image, such as an endless chain, so a larger cell may hold a lower and longer shape."]}, "run_times": ["relaxations with a learned potential, and not DFT, 5 runs (101 atoms): 1 to 24 s each on one shared H100.", "search for a cluster's structures on the learned potential PET-MAD-S v1.6.0 (101 atoms): 490 s on 8 vCPUs (AMD EPYC).", "search for a cluster's structures on the learned potential PET-OMat-S v1.0.0 (101 atoms): 446 s on 8 vCPUs (AMD EPYC).", "r²SCAN+rVV10 points of a first look at a cluster, in the DFT code, 10 runs (101 atoms): 197 to 373 s each on 8 vCPUs (AMD EPYC, Intel Xeon).", "r²SCAN+rVV10 points of a first look at a cluster (first steps chosen on PET-MAD-S v1.6.0, corrected to them), in the DFT code, 6 runs (101 atoms): 177 to 969 s each on 8 vCPUs (AMD EPYC, Intel Xeon).", "r²SCAN+rVV10 points of a first look at a cluster (first steps chosen on PET-OMat-S v1.0.0, corrected to them), in the DFT code, 5 runs (101 atoms): 204 to 582 s each on 8 vCPUs (AMD EPYC, Intel Xeon).", "r²SCAN+rVV10 points that relax a cluster (first steps chosen on PET-OMat-S v1.0.0, corrected to them), in the DFT code, 2 runs (101 atoms): 64 to 678 s each on 8 vCPUs (AMD EPYC, Intel Xeon).", "r²SCAN+rVV10 points that relax a cluster (first steps chosen on PET-MAD-S v1.6.0, corrected to them), in the DFT code, 2 runs (101 atoms): 86 to 358 s each on 8 vCPUs (AMD EPYC).", "r²SCAN+rVV10 points that relax a cluster, in the DFT code (101 atoms): 175 s on 8 vCPUs (Intel Xeon).", "r²SCAN+rVV10 points that relax a cluster, with the search for lower states (first steps chosen on PET-OMat-S v1.0.0, corrected to them), in the DFT code, 2 runs (101 atoms): 1,653 to 3,058 s each on 16 vCPUs (Intel Xeon).", "r²SCAN+rVV10 points that relax a cluster, with the search for lower states (first steps chosen on PET-MAD-S v1.6.0, corrected to them), in the DFT code (101 atoms): 1,631 s on 16 vCPUs (AMD EPYC).", "PBEsol points that relax a cluster, with the search for lower states (first steps chosen on PET-MAD-S v1.6.0, corrected to them), in the DFT code (101 atoms): 491 s on 16 vCPUs (AMD EPYC).", "rev-vdW-DF2 points that relax a cluster, with the search for lower states (first steps chosen on PET-MAD-S v1.6.0, corrected to them), in the DFT code (101 atoms): 517 s on 16 vCPUs (AMD EPYC).", "r²SCAN+rVV10 single points of a cluster lifted off its slab, with the search for lower states, in the DFT code, 2 runs (5 atoms): 529 to 1,333 s each on 8 vCPUs (Intel Xeon).", "PBEsol points that relax a cluster, with the search for lower states (first steps chosen on PET-OMat-S v1.0.0, corrected to them), in the DFT code (101 atoms): 776 s on 16 vCPUs (AMD EPYC).", "rev-vdW-DF2 points that relax a cluster, with the search for lower states (first steps chosen on PET-OMat-S v1.0.0, corrected to them), in the DFT code (101 atoms): 513 s on 16 vCPUs (AMD EPYC)."]}